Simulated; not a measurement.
{"reaction": "RhCl(CO)2 + SiCl3 → Rh(CO)2 + SiCl4", "what": "Abstraction in the gas: SiCl3 takes Cl from Rh.", "about": "One reaction of two uncharged molecules in the gas. The first is a precursor for atomic layer or chemical vapour deposition, a fragment of one or the product of its earlier exchanges, and the other a co-reactant, etchant, by-product or radical that it may meet. Such reactions run where doses overlap, and are only analogues of those on a surface. The reaction was listed by rule, so the same pair may react faster in another way, and its molecules may never have been made. Each is taken as a monomer, though some, such as BH3 and many of Al's, dimerise. Formulas show which atoms are joined, and no multiple bonds.", "method": {"program": "PySCF 2.15.1, in Gaussian basis sets with density fitting. Elements beyond Kr have scalar-relativistic core potentials, and lighter ones no relativity.", "search": "The learned potential OrbMol-v2 searched each molecule's shapes, conformers and spins. It sought the path from random guesses with the bonds half made, and by drawing the free molecules together, and followed each saddle down on both sides. Isomers of one complex are taken to interconvert freely.", "structures": "The lowest few forms of each molecule and the lowest path's saddles were relaxed in ωB97X-D3(BJ), in def2-TZVP with def2-SVP on C and H. So were that path's intermediates, and the reactants' complex and the deepest one where the potential binds them by over 34 kJ/mol, in one whole spin. That functional also gave the harmonic vibrations (by finite differences), the dipoles, the Mayer bond orders and the Hirshfeld charges, whose free atoms are spherical, spin-restricted Hartree–Fock ones.", "energies": "Single points on those structures in def2-TZVPD, with no counterpoise correction. ωB97M-V is the main method, and each molecule has the spin that is lowest in it. Open shells are unrestricted, and so is a singlet saddle, pair's complex or molecule with a partly filled d shell, where ωB97X-D3(BJ) finds that lower. Those states were tested for stability only in that functional, from which the others start. The d⁰ molecules of Cr, Ru and Os were tested too, unless a doubt says otherwise, but are taken as open shells only where all four functionals prefer that by 8 kJ/mol or more, since exact exchange favours it. Other singlet molecules are restricted and untested. r²SCAN has no exact exchange, and usually puts barriers too low. Spin–orbit coupling is left out, but for the levels of free O, OH and halogen atoms, which are from separate first-order PBE0 runs in our DFT code.", "CCSD(T)": "On restricted Hartree–Fock orbitals with a frozen core, in def2-TZVPP, plus MP2's change on going to def2-QZVPP. It isn't extrapolated to a complete basis. Transition metals' outer s and p shells, and the d shells of Ga to Br and In to I, are correlated in these valence bases with no counterpoise correction, which overbinds their saddles and complexes (by up to 26 kJ/mol, or 39%, in a few tests in MP2).", "thermal_terms": "Ideal gases at 1 bar, of rigid rotors with unscaled harmonic vibrations, each in one conformer. The entropy of modes under about 100 cm⁻¹ is damped by Grimme's formula. All the methods share these terms.", "rates": "Transition-state theory from the free reactants over each saddle, with Eckart's tunnelling. That is in series with their meeting, as hard spheres 5 Å across, and with the products' parting, by detailed balance with such a meeting (or for a single product, with its falling apart at kT/h). They're forward rates, in the limit of high pressure, with any complex in a steady state. An error of 10 kJ/mol changes one eightfold at 300 °C. The shared entropies' error can be tenfold too, and isn't in the spread.", "starts": "The second search also started from like pairs' saddles."}, "known_errors": ["Against measurements on small molecules, ωB97M-V missed three of our five marks. Its reaction enthalpies are off by 7 kJ/mol on average (8%) in 27 cases with no transition metal, which passed, and by 20 (24%) in 14 with one, which missed. Its 16 rates of abstraction are off threefold on average, which passed. Its 12 other rates are off twentyfold, and their changes between like cases by 106%, which missed. The worst are its only two of transition metals: Ti(NMe2)4 with NH3 is ten million times too slow, for no known reason, and Fe(CO)4 with H2, which changes spin, 20,000 times too fast. Its 20 activation energies are off by 7 kJ/mol (42%), which missed. In that order CCSD(T), which lacks that Ti case, is off by 6%, 16%, elevenfold, eightfold and 21%. Four more cases have no calculated rate. Nearly all the rates are of silanes and germanes, and none is of Mo, W, Ru, Rh or Ir, nor of an exchange between centres, a silylation, an addition to an oxo or a transfer of O.", "In 47 random cases with a rate, most of them small, a separate search from other random starts gave one over ten times higher in 1 (2%), by 300,000 times, and over ten times lower in 2.", "DFT refines only the potential's lowest saddle for a stage, unless that fails. "], "molecules": {"RhCl(CO)2": {"spin": "singlet", "reacting_bonds": ["Rh–Cl 2.24 Å, order 0.84"], "charges_e": ["Rh +0.27"], "dipole_D": 3.4, "symmetry_number": 1}, "SiCl3": {"spin": "doublet", "dipole_D": 0.59, "symmetry_number": 3}, "Rh(CO)2": {"spin": "doublet", "charges_e": ["Rh +0.03"], "dipole_D": 0.02, "symmetry_number": 2}, "SiCl4": {"spin": "singlet", "reacting_bonds": ["Si–Cl 2.02 Å, order 1.25"], "charges_e": ["Si +0.34"], "dipole_D": 0.01, "symmetry_number": 12}}, "reaction_enthalpy_at_298_K_kJ_mol": {"ωB97M-V": -112.4, "PW6B95-D3(BJ)": -98.3, "PBE0-D3(BJ)": -83.3, "r²SCAN-D4": -46.4, "CCSD(T)": -80.6, "range": "66.0 kJ/mol, 78% of their mean size", "signs": "agree"}, "of_which_zero_point_kJ_mol": -1.2, "reaction_entropy_at_298_K_J_mol_K": -30.1, "ωB97M-V_reaction_free_energy_at_1_bar_kJ_mol": {"100 °C": -101.0, "200 °C": -97.9, "300 °C": -94.9, "400 °C": -91.9}, "paths": [{"whole_spin": "doublet", "tries": 242, "path": "The lowest that one search found. A lower one may exist.", "another_search": "Those tries were in two searches, and the other's path is 0.0 powers of ten slower at 300 °C in ωB97M-V.", "stages": [{"saddle_between": "the reactants' complex and an intermediate with both the old and the new bonds, by descents in DFT", "imaginary_mode_cm-1": "64i", "enthalpy_over_the_free_reactants_at_298_K_kJ_mol": {"ωB97M-V": -155.7, "PW6B95-D3(BJ)": -139.9, "PBE0-D3(BJ)": -131.8, "r²SCAN-D4": -118.8, "range": "36.9 kJ/mol, 27% of their mean size", "signs": "agree"}, "of_which_zero_point_kJ_mol": 0.8, "entropy_at_298_K_J_mol_K": -188.0, "parting": ["Rh–Cl 2.38 Å, order 0.80"], "forming": ["Si–Cl 2.60 Å, order 0.32"], "other_bonds_between_the_two": ["Rh–Si 2.25 Å, order 1.00"], "charge_on_the_first_reactants_atoms_e": 0.12, "spin_on_them": 1.0, "structure_Å": "Rh 0.00 0.00 0.00; C -0.56 1.30 1.39; O -0.83 2.02 2.22; C 0.36 -1.12 -1.60; O 0.63 -1.79 -2.47; Cl 1.75 -0.95 1.31; Cl 2.67 2.23 1.23; Si 1.94 1.09 -0.28; Cl 3.45 0.18 -1.30; Cl 1.22 2.49 -1.64"}], "lowest_complexes_found": [{"what": "the reactants' complex", "enthalpy_over_the_free_reactants_at_298_K_kJ_mol": {"ωB97M-V": -187.3, "PW6B95-D3(BJ)": -170.5, "PBE0-D3(BJ)": -170.6, "r²SCAN-D4": -168.6, "range": "18.7 kJ/mol, 11% of their mean size", "signs": "agree"}, "entropy_at_298_K_J_mol_K": -163.4, "parting": ["Rh–Cl 2.26 Å, order 0.95"], "forming": ["Si–Cl 3.16 Å, order 0.03"], "other_bonds_between_the_two": ["Rh–Si 2.26 Å, order 1.01"], "charge_on_the_first_reactants_atoms_e": 0.07, "spin_on_them": 0.95}]}], "rates": {"°C": [100, 200, 300, 400], "log10_rate_constant_cm3_per_molecule_and_s": {"ωB97M-V": [-9.6, -9.6, -9.5, -9.5], "PW6B95-D3(BJ)": [-9.6, -9.6, -9.5, -9.5], "PBE0-D3(BJ)": [-9.6, -9.6, -9.5, -9.5], "r²SCAN-D4": [-9.6, -9.6, -9.5, -9.5], "range": [0.0, 0.0, 0.0, 0.0]}, "ωB97M-V_log10_chance_per_collision": [0.0, 0.0, 0.0, 0.0], "ωB97M-V_limited_at_300_°C_by": "the reactants' meeting, so this is only a ceiling, and the need to line up can make the real rate far lower", "ωB97M-V_tunnelling_factor_at_the_highest_saddle": [1.0, 1.0, 1.0, 1.0]}, "doubts": ["Some of these results are doubtful; see the notes after them."], "notes_on_the_results": {"doubts": ["In DFT the doublet path stops at an intermediate, and the rest of the way wasn't followed, so a higher saddle may have been missed.", "Its highest saddle lies below the free reactants in electronic energy, where transition-state theory overstates the rate. No barrier was sought on the way into the complex before it."]}, "run_times": ["search over shapes, conformers and spins, with the learned potential OrbMol-v2, 4 runs (4 to 6 atoms): 10 to 26 s each on 4 vCPUs (AMD EPYC, Intel Xeon).", "ωB97X-D3(BJ) relaxations and vibrations, and single points in four functionals, in PySCF, 2 runs (5 to 6 atoms): 289 to 1,873 s each on 16 vCPUs (AMD EPYC, Intel Xeon).", "ωB97X-D3(BJ) relaxations and vibrations, and single points in four functionals, in PySCF (4 atoms): 217 s on 4 vCPUs (AMD EPYC).", "ωB97X-D3(BJ) relaxations and vibrations, and single points in four functionals, in PySCF (5 atoms): 105 s on 8 vCPUs (AMD EPYC).", "search for a reaction's path, with the learned potential OrbMol-v2, 2 runs (10 atoms): 160 to 298 s each on 16 vCPUs (AMD EPYC).", "ωB97X-D3(BJ) saddle search and vibrations, and single points in four functionals, in PySCF, 2 runs (10 atoms): 9,396 to 9,412 s each on 16 vCPUs (Intel Xeon).", "ωB97X-D3(BJ) relaxation of a complex, its vibrations, and single points in four functionals, in PySCF, 2 runs (10 atoms): 1,523 to 2,152 s each on 16 vCPUs (AMD EPYC, Intel Xeon).", "CCSD(T) in a triple-zeta basis, and MP2 in that and a quadruple-zeta one, in PySCF, 4 runs (4 to 6 atoms): 164 to 988 s each on 8 vCPUs (AMD EPYC)."]}